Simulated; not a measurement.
{"material": "amorphous Si₅₇Ta₄₃ oxide", "family": "silicate, aluminate and oxynitride glasses", "design": {"Al": 0, "Mg": 0, "Sr": 0, "La": 0, "Y": 0, "Sc": 0, "Ta": 43, "Ti": 0, "nitrogen": 0}, "nominal_atomic_percent": {"Si": 17.73, "Ta": 13.38, "O": 68.9}, "method": "One small cell of this glass, which a learned potential quenched from the melt. r²SCAN in the DFT code relaxed the atoms without spin, in a cell whose volume the potential had set, and HSE06 was run on the result. A gap lies between a cell's highest filled and lowest empty levels at Γ, so tail and defect states count. The formation energy is from the elements' crystals and O₂ and N₂ molecules, with no correction. The quench is many orders of magnitude faster than any real melt's, and the glass has no hydrogen or pores, so a deposited film may be denser or lighter. This composition may crystallise or unmix when it is really melted.", "check_against_measurements": "None of these values has been checked against measurements.", "atoms_in_the_cell": {"O": 53, "Si": 14, "Ta": 10}, "shows_crystalline_order": false, "formation_energy_ev_per_atom": -2.946, "r2scan_gap_ev": 3.865, "hse06_gap_ev": 4.965, "relaxation": {"converged": true, "steps": 7, "energy_change_ev": -0.228, "largest_force_left_ev_per_angstrom": 0.032}, "structure_from_the_learned_potential": {"cubic_cell_side_angstrom": 10.713, "positions_angstrom": {"O": [[6.751, 0.814, 5.905], [5.983, 7.573, 0.949], [9.811, 7.609, 5.516], [9.019, 9.76, 4.275], [8.671, 7.378, 0.881], [10.438, 9.4, 0.992], [7.856, 9.323, 6.775], [3.415, 0.085, 10.116], [0.43, 6.117, 7.096], [4.002, 6.324, 8.426], [5.031, 2.647, 5.153], [4.3, 1.36, 2.76], [7.276, 6.844, 9.55], [8.453, 5.871, 6.908], [0.616, 6.974, 0.681], [7.147, 5.231, 1.146], [5.68, 8.514, 8.203], [3.053, 3.389, 3.649], [5.697, 3.555, 2.709], [3.597, 4.761, 10.609], [7.345, 3.508, 6.65], [10.065, 7.7, 2.971], [1.52, 0.928, 7.136], [2.76, 6.987, 6.15], [5.044, 3.64, 8.038], [5.106, 6.932, 3.304], [10.711, 2.644, 8.541], [5.377, 7.711, 5.735], [3.36, 6.972, 1.287], [9.592, 0.649, 7.182], [0.253, 3.118, 3.6], [7.707, 9.869, 9.722], [9.048, 4.381, 4.871], [0.698, 2.388, 0.359], [9.007, 1.703, 4.646], [7.547, 7.65, 4.024], [4.265, 9.215, 2.07], [6.804, 1.572, 8.629], [2.449, 4.527, 7.157], [1.905, 0.294, 1.466], [7.001, 2.741, 0.501], [0.552, 0.187, 9.312], [4.433, 1.097, 7.466], [1.443, 5.13, 4.808], [3.162, 9.358, 7.679], [1.216, 4.729, 9.839], [9.085, 0.961, 0.369], [2.569, 2.608, 9.133], [1.573, 4.841, 2.19], [6.584, 5.472, 5.064], [8.399, 3.35, 2.609], [9.439, 7.839, 8.209], [5.688, 0.407, 0.551]], "Si": [[1.585, 4.052, 3.624], [1.084, 3.108, 9.686], [7.267, 6.698, 0.449], [7.845, 4.805, 5.863], [4.559, 2.759, 3.601], [9.097, 8.138, 4.187], [1.766, 5.713, 6.275], [10.123, 7.846, 1.354], [6.165, 6.952, 4.534], [9.355, 3.1, 3.909], [9.739, 6.873, 6.957], [4.702, 7.641, 1.91], [7.041, 3.727, 1.773], [0.162, 1.124, 7.983]], "Ta": [[3.884, 0.166, 1.34], [5.913, 2.265, 6.866], [3.564, 4.446, 8.712], [8.467, 0.153, 5.728], [0.212, 0.452, 0.474], [2.066, 5.723, 0.681], [2.984, 0.437, 8.319], [4.184, 7.797, 7.239], [7.584, 8.502, 8.514], [7.222, 1.031, 10.35]]}}, "structure_relaxed_by_dft": {"cubic_cell_side_angstrom": 10.713, "positions_angstrom": {"O": [[6.752, 0.809, 5.9], [5.944, 7.54, 0.911], [9.828, 7.663, 5.534], [8.961, 9.792, 4.289], [8.62, 7.395, 0.94], [10.42, 9.399, 0.931], [7.888, 9.343, 6.811], [3.466, 0.206, 10.107], [0.359, 6.034, 7.06], [4.091, 6.304, 8.328], [5.041, 2.614, 5.151], [4.29, 1.354, 2.743], [7.289, 6.804, 9.572], [8.365, 5.949, 6.854], [0.558, 6.971, 0.725], [7.147, 5.221, 1.197], [5.718, 8.487, 8.172], [3.056, 3.375, 3.689], [5.693, 3.545, 2.725], [3.552, 4.878, 10.526], [7.298, 3.518, 6.601], [10.07, 7.772, 2.99], [1.554, 0.964, 7.126], [2.693, 7.036, 6.196], [5.067, 3.599, 8.075], [5.111, 6.935, 3.285], [10.708, 2.658, 8.544], [5.389, 7.653, 5.711], [3.316, 6.952, 1.355], [9.621, 0.624, 7.235], [0.263, 3.113, 3.611], [7.705, 9.843, 9.746], [9.083, 4.398, 4.904], [0.731, 2.349, 0.337], [9.045, 1.723, 4.728], [7.566, 7.627, 4.04], [4.262, 9.207, 2.036], [6.843, 1.567, 8.619], [2.468, 4.576, 7.126], [1.94, 0.243, 1.447], [7.025, 2.711, 0.538], [0.662, 0.219, 9.309], [4.401, 1.096, 7.437], [1.446, 5.166, 4.772], [3.159, 9.32, 7.735], [1.115, 4.745, 9.91], [9.108, 0.961, 0.315], [2.557, 2.691, 9.113], [1.597, 4.769, 2.162], [6.584, 5.425, 4.967], [8.392, 3.328, 2.669], [9.433, 7.82, 8.216], [5.723, 0.402, 0.567]], "Si": [[1.592, 4.045, 3.634], [1.065, 3.146, 9.69], [7.251, 6.672, 0.464], [7.83, 4.823, 5.83], [4.558, 2.741, 3.599], [9.089, 8.175, 4.207], [1.733, 5.738, 6.259], [10.085, 7.877, 1.372], [6.177, 6.926, 4.501], [9.366, 3.099, 3.961], [9.709, 6.878, 6.947], [4.683, 7.626, 1.893], [7.056, 3.711, 1.808], [0.198, 1.157, 7.97]], "Ta": [[3.887, 0.168, 1.313], [5.924, 2.239, 6.859], [3.574, 4.427, 8.669], [8.477, 0.137, 5.787], [0.235, 0.458, 0.446], [2.013, 5.74, 0.688], [2.989, 0.387, 8.299], [4.212, 7.778, 7.206], [7.588, 8.472, 8.555], [7.236, 1.028, 10.35]]}}, "run_times": ["a learned potential's quench at 7 K/ps in LAMMPS, 4 melts to a run, 4 runs (402 atoms): 2,607 to 3,327 s each on 4 vCPUs (AMD EPYC, Intel Xeon).", "a learned potential's quench of 6 small cells in LAMMPS (77 atoms): 157 s on 4 vCPUs (AMD EPYC).", "r²SCAN relaxation, 6 runs (77 to 84 atoms): 53 to 91 s each on 16 vCPUs (Intel Xeon).", "r²SCAN single point, 6 runs (77 to 84 atoms): 7 to 12 s each on 16 vCPUs (Intel Xeon).", "HSE06 single point, 6 runs (77 to 84 atoms): 22 to 38 s each on 16 vCPUs (Intel Xeon)."]}